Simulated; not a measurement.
{"material": "P-6m2 WN(0001) on R-3c AlF₃(10-11)", "family": "metals on semiconductors and insulators", "design": {"substrate": "AlF3", "film": "WN", "fit": 1}, "method": "One abrupt interface between two stoichiometric slabs in vacuum, at 0 K, with the film strained to the substrate. Indices are on the axes of each space group's standard setting. Each crystal was relaxed beforehand in r²SCAN+rVV10 in VASP. The learned potential PET-MAD ranked its faces and endings, and with D3 chose the arrangement, and but for magnetic metals and some other magnets set the film's thinning and inner displacements and each slab's far face, which DFT holds as they are. r²SCAN+rVV10 in our DFT code (PAW, 480 eV, dipole correction) relaxed up to 6 Å on each side of the interface, and the same atoms of each slab alone, for up to three pairs of endings. The values are those of the pair with the highest work of separation less the cost of its two cuts, which is the potential's less what the bare slabs gain in DFT. Band edges are those of the unstrained bulk crystals in HSE06, plus any spin–orbit shift from r²SCAN in VASP, lined up by the atoms' potentials in each slab's middle, and followed to the interface along any field there.", "check_against_measurements": {"summary": "The barriers were compared with published measurements on 249 pairs, whatever face was measured and with a pair's two barriers related by its measured gap, and were 0.45 eV off for electrons and 0.53 for holes (root mean square), with the largest misses on wide gaps. Their differences between two substrates under one metal beat predicting none, though for electrons only narrowly without the gaps of over 5 eV, but those between two metals on one substrate didn't: they were 0.44 eV off against 0.38, though 70% of those measured at 0.2 eV or more had the right sign. The works were compared with those of 62 pairs, mostly from liquid drops on ceramics or glass and then raised by 28% (the median by which the solid metals' calculated surface energies exceed their liquids' measured surface tensions), and were 0.76 J/m² too high on average, most of all on nitrides, SiC and diamond, and their differences were worse than predicting none (1.04 against 0.54 J/m²). The dipole is unchecked. Where two metals' barriers were calculated to differ by 0.65 eV or more, the measured difference was typically a third of that, so a ranking of metals is the calculation's, and may not hold in real contacts. The 25 electron barriers that were calculated at 0.6 eV or less, with 1.5 eV or more for holes, were 0.5 eV too low on average. About a fifth of the library was added after this comparison: most of its magnets, ordered alloys and semimetals, every crystal of over 24 atoms, and those with Pr, Nd or a noble gas. Eleven electron barriers with those metals, seven of them Cr's, were then 0.77 eV off, or 0.43 without Cr on BN, which was 2.2 eV too low. Three more were stopped unfinished.", "properties": {"electron barrier": {"bar": "missed, with an error in a change of substrate of 0.63 eV, against a bar of 0.40 and 1.31 for predicting no change", "least_change_taken_as_resolved": "0.65 eV"}, "hole barrier": {"bar": "missed, with an error in a change of substrate of 0.80 eV, against a bar of 0.40 and 1.71 for predicting no change", "least_change_taken_as_resolved": "0.8 eV"}}, "failed": {"a barrier's change between two metals on one substrate": "an error of 0.44 eV, against a bar of 0.40 and 0.38 for predicting no change", "work of separation": "an error in a change of 1.04 J/m², against a bar of 0.45 and 0.54 for predicting no change"}}, "known_limit": "Against measurements of liquid metals on crystals with a gap, this method's works of separation did worse than predicting no change. They are those of ideal, clean faces, and can be many times the measured ones, above all on diamond, SiC and nitrides. Our DFT code often warns that a k-mesh, which is shifted off Γ, lacks the crystal's symmetry. For 107 bulk crystals with that warning, the HSE06 gaps were within 0.1 eV of VASP's. Its effect on the slabs is untested.", "warnings": ["Nothing tests how far the two crystals would react in time, or whether this interface could be grown. Other faces, endings or oxygen contents can give very different values."], "caution": "Some of these results are doubtful; see the notes after them.", "substrate": {"formula": "AlF3", "space_group": "R-3c", "lattice_lengths_A": [4.795, 4.795, 12.48], "face": "(10-11)", "cells_in_the_ending": 2, "outer_planes_before_relaxing": "F, F₂ at 0.4 Å, Al₂ at 1.0 Å, F₂ at 1.6 Å", "on_the_relaxed_bare_face": "each element's outermost atom lies at a depth of 0.0 Å for F and 1.5 Å for Al", "hse06_gap_eV": 10.75, "r2scan_rvv10_gap_without_spin_orbit_coupling_eV": 9.22, "spin_orbit_coupling_included": false, "bare_ionisation_energy_eV": 14.04, "bare_electron_affinity_eV": 3.29}, "film": {"formula": "WN", "space_group": "P-6m2", "lattice_lengths_A": [2.845, 2.845, 2.888], "face": "(0001)", "cells_in_the_ending": 1, "outer_planes_before_relaxing": "W, N at 1.4 Å, W at 2.9 Å", "on_the_relaxed_bare_face": "each element's outermost atom lies at a depth of 0.0 Å for W and 1.4 Å for N", "note": "The lattice lengths are the unstrained crystal's, and the bare levels the strained film's.", "bare_work_function_eV": 5.29}, "fit": "6 cells of WN(0001) on 2 of AlF₃(10-11), with [10-10] along [01-1-1], in 42.0 Å² and 128 atoms; the film is strained by +2.7% and −2.7% in the plane and +0.1% along its normal", "values": {"electron_barrier_eV": 4.24, "hole_barrier_eV": 6.51, "work_of_separation_J_per_m2": 1.41, "shortest_distance_across_A": 2.04, "interface_dipole_eV": -2.24}, "standard_errors": {}, "definitions": {"electron_barrier_eV": "The substrate's conduction edge less the Fermi level.", "hole_barrier_eV": "The Fermi level less the substrate's valence edge.", "work_of_separation_J_per_m2": "The energy to part the interface into two relaxed slabs, with the film still strained.", "shortest_distance_across_A": "The shortest distance between an atom of the substrate and one of the film.", "interface_dipole_eV": "How far joining raises the film's levels against the substrate's, from where a common vacuum level puts them."}, "search": ["the learned potential PET-MAD, with D3's dispersion, relaxed 32 placings of 2 pairs of endings, and has a work of separation of 1.08 J/m² for this one", "AlF₃(10-11) is made neutral by a partly filled outer plane, and ends, before relaxing and in 2 cells of its face, in F, F₂ at 0.4 Å, Al₂ at 1.0 Å, F₂ at 1.6 Å", "WN ends, before relaxing and in one cell of its face, in W, N at 1.4 Å, W at 2.9 Å"], "other_endings": ["in the same DFT with WN ending in N, W at 1.4 Å, N at 2.9 Å, which ranks 1.21 J/m² behind: electron barrier 4.10 eV, hole barrier 6.64 eV, dipole −0.29 eV and work of separation 0.19 J/m², with a bare work function of 7.10 eV for WN and N–F nearest across (its joined cell's furthest atom, of F, moved 1.36 Å; less sure, for a rearranged joined cell and a rearranged bare slab)"], "bonding": "shortest distance across 2.04 Å (W–F, the film's atom first); contacts within 1.17 times their covalent radii and 0.7 Å of both atoms' shortest: W–F 7.1 per nm² at 2.04–2.09 Å, W–Al 4.8 per nm² at 2.77–3.17 Å", "structure": {"cell_A": [[-2.398, 4.384, 0.0], [-7.193, -4.384, 0.0], [0.0, 0.0, 44.8]], "symbols": "F F F Al Al F F F F F F Al Al F F F F F F Al Al F F F F F F Al Al F F F F F F Al Al F F F F F F Al Al F F F F F F Al Al F F F F F F Al Al F F F F F F Al Al F F F F F F Al Al F F F N W N W N W N W N W N W N W N W N W N W N W N W N W N W N W N W N W N W N W N W N W N W N W N W", "substrate_atoms": 80, "positions_from_the_learned_potential_A": [[-0.26, 0.2, 6.6], [-2.26, 1.26, 7.87], [-4.74, 0.97, 6.68], [-0.45, 0.78, 8.11], [-4.09, 0.77, 8.17], [-8.36, 0.07, 8.69], [-3.38, -0.69, 8.72], [-7.07, -2.06, 8.69], [-4.14, 2.03, 9.32], [-1.02, -0.01, 9.59], [-5.74, 0.1, 9.13], [-2.39, -0.95, 10.23], [-7.22, -0.69, 9.86], [-3.78, -1.84, 10.74], [-8.62, -1.73, 10.64], [-7.65, 0.57, 11.05], [-2.92, 0.54, 11.08], [-6.19, -1.5, 11.2], [-3.84, 2.89, 11.6], [-4.83, -2.39, 12.05], [-2.37, 1.99, 12.06], [-5.75, 1.09, 12.65], [-0.96, 1.09, 12.65], [-4.31, -0.97, 13.05], [-1.91, 3.41, 13.05], [-5.75, -3.03, 13.44], [-3.35, 1.35, 13.44], [-7.19, -3.93, 14.03], [-4.8, 0.45, 14.03], [-1.44, -0.45, 14.62], [-6.24, -0.45, 14.62], [-5.28, 1.87, 15.02], [-7.68, -2.51, 15.02], [-3.84, -0.19, 15.41], [-8.63, -0.19, 15.41], [-2.4, -1.09, 16.0], [-7.19, -1.09, 16.0], [-3.35, 2.4, 16.59], [-5.75, -1.99, 16.59], [-1.91, 0.34, 16.99], [-6.71, 0.34, 16.99], [-3.35, -1.72, 17.38], [-8.15, -1.72, 17.38], [-4.8, -2.62, 17.97], [-2.4, 1.76, 17.97], [-6.24, -3.52, 18.56], [-3.84, 0.86, 18.56], [-2.88, 3.19, 18.96], [-5.28, -1.2, 18.96], [-1.44, 1.13, 19.35], [-6.24, 1.13, 19.35], [-7.19, -4.16, 19.94], [-4.8, 0.23, 19.94], [-8.15, -0.68, 20.53], [-3.35, -0.68, 20.53], [-6.71, -2.74, 20.93], [-4.31, 1.65, 20.93], [-0.96, -0.4, 21.34], [-5.74, -0.42, 21.34], [-2.41, -1.31, 21.9], [-7.19, -1.32, 21.91], [-3.83, -2.25, 22.53], [-1.47, 2.2, 22.45], [-7.64, 0.09, 22.96], [-2.96, 0.12, 22.87], [-6.22, -1.96, 23.33], [-3.88, 2.45, 23.32], [-4.78, -2.86, 23.92], [-2.42, 1.55, 23.83], [-5.75, 0.67, 24.66], [-0.96, 0.59, 24.25], [-4.22, -1.46, 24.92], [-1.91, 3.0, 24.8], [-5.79, -3.5, 25.31], [-3.33, 0.86, 25.25], [-0.11, 0.04, 25.72], [-4.72, -0.09, 25.92], [-3.81, 3.39, 26.32], [-6.18, -1.08, 26.35], [-0.9, 1.51, 26.44], [-0.55, 0.34, 38.2], [-1.3, 1.8, 37.08], [-0.48, 0.34, 35.54], [-1.25, 1.8, 34.17], [-0.46, 0.35, 32.74], [-1.26, 1.81, 31.31], [-0.51, 0.33, 29.9], [-1.24, 1.78, 28.44], [-5.34, -2.58, 38.2], [-6.1, -1.12, 37.08], [-5.27, -2.58, 35.54], [-6.04, -1.12, 34.17], [-5.26, -2.59, 32.75], [-6.06, -1.11, 31.34], [-5.28, -2.52, 29.95], [-6.03, -1.12, 28.43], [-7.74, -1.12, 38.2], [-8.5, 0.34, 37.08], [-7.67, -1.12, 35.54], [-8.44, 0.34, 34.17], [-7.67, -1.11, 32.75], [-8.44, 0.35, 31.27], [-7.65, -1.18, 29.9], [-8.41, 0.33, 28.55], [-2.94, -1.12, 38.2], [-3.7, 0.34, 37.08], [-2.88, -1.12, 35.54], [-3.65, 0.34, 34.17], [-2.87, -1.11, 32.74], [-3.64, 0.36, 31.28], [-2.83, -1.12, 29.92], [-3.7, 0.35, 28.5], [-5.34, 0.34, 38.2], [-6.1, 1.8, 37.08], [-5.27, 0.34, 35.54], [-6.04, 1.8, 34.17], [-5.25, 0.36, 32.74], [-6.04, 1.81, 31.3], [-5.3, 0.3, 29.94], [-6.05, 1.8, 28.52], [-2.94, 1.8, 38.2], [-3.7, 3.26, 37.08], [-2.88, 1.8, 35.54], [-3.65, 3.27, 34.17], [-2.86, 1.8, 32.75], [-3.64, 3.28, 31.31], [-2.85, 1.86, 29.9], [-3.66, 3.27, 28.4]], "relaxed_positions_A": [[-0.26, 0.2, 6.6], [-2.26, 1.26, 7.87], [-4.74, 0.97, 6.68], [-0.45, 0.78, 8.11], [-4.09, 0.77, 8.17], [-8.36, 0.07, 8.69], [-3.38, -0.69, 8.72], [-7.07, -2.06, 8.69], [-4.14, 2.03, 9.32], [-1.02, -0.01, 9.59], [-5.74, 0.1, 9.13], [-2.39, -0.95, 10.23], [-7.22, -0.69, 9.86], [-3.78, -1.84, 10.74], [-8.62, -1.73, 10.64], [-7.65, 0.57, 11.05], [-2.92, 0.54, 11.08], [-6.19, -1.5, 11.2], [-3.84, 2.89, 11.6], [-4.83, -2.39, 12.05], [-2.37, 1.99, 12.06], [-5.75, 1.09, 12.65], [-0.96, 1.09, 12.65], [-4.31, -0.97, 13.05], [-1.91, 3.41, 13.05], [-5.75, -3.03, 13.44], [-3.35, 1.35, 13.44], [-7.19, -3.93, 14.03], [-4.8, 0.45, 14.03], [-1.44, -0.45, 14.62], [-6.24, -0.45, 14.62], [-5.28, 1.87, 15.02], [-7.68, -2.51, 15.02], [-3.84, -0.19, 15.41], [-8.63, -0.19, 15.41], [-2.4, -1.09, 16.0], [-7.19, -1.09, 16.0], [-3.35, 2.4, 16.59], [-5.75, -1.99, 16.59], [-1.91, 0.34, 16.99], [-6.71, 0.34, 16.99], [-3.35, -1.72, 17.38], [-8.15, -1.72, 17.38], [-4.8, -2.62, 17.97], [-2.4, 1.76, 17.97], [-6.24, -3.52, 18.56], [-3.84, 0.86, 18.56], [-2.88, 3.19, 18.96], [-5.28, -1.2, 18.96], [-1.44, 1.13, 19.35], [-6.24, 1.13, 19.35], [-7.19, -4.16, 19.94], [-4.8, 0.23, 19.94], [-8.15, -0.68, 20.53], [-3.35, -0.68, 20.53], [-6.71, -2.74, 20.93], [-4.31, 1.65, 20.93], [-0.97, -0.4, 21.33], [-5.75, -0.41, 21.33], [-2.41, -1.31, 21.91], [-7.18, -1.32, 21.92], [-3.82, -2.25, 22.54], [-1.46, 2.2, 22.45], [-7.62, 0.1, 22.94], [-2.94, 0.13, 22.85], [-6.21, -1.96, 23.31], [-3.86, 2.45, 23.3], [-4.78, -2.86, 23.94], [-2.42, 1.55, 23.84], [-5.75, 0.67, 24.67], [-0.96, 0.58, 24.26], [-4.23, -1.45, 24.91], [-1.91, 3.0, 24.8], [-5.81, -3.48, 25.3], [-3.33, 0.87, 25.24], [-0.11, 0.04, 25.74], [-4.72, -0.08, 25.95], [-3.8, 3.36, 26.32], [-6.19, -1.1, 26.37], [-0.96, 1.49, 26.43], [-0.56, 0.28, 38.23], [-1.32, 1.74, 37.11], [-0.49, 0.28, 35.57], [-1.26, 1.74, 34.2], [-0.47, 0.28, 32.78], [-1.29, 1.71, 31.34], [-0.6, 0.25, 29.87], [-1.25, 1.7, 28.44], [-5.35, -2.65, 38.23], [-6.11, -1.18, 37.11], [-5.29, -2.64, 35.57], [-6.06, -1.18, 34.2], [-5.29, -2.66, 32.8], [-6.07, -1.18, 31.35], [-5.29, -2.57, 29.97], [-6.06, -1.2, 28.42], [-7.75, -1.18, 38.23], [-8.51, 0.28, 37.11], [-7.68, -1.18, 35.57], [-8.45, 0.28, 34.2], [-7.7, -1.16, 32.78], [-8.48, 0.26, 31.26], [-7.66, -1.3, 29.92], [-8.41, 0.25, 28.63], [-2.96, -1.18, 38.23], [-3.71, 0.28, 37.11], [-2.89, -1.18, 35.57], [-3.66, 0.28, 34.2], [-2.9, -1.17, 32.79], [-3.68, 0.32, 31.27], [-2.87, -1.19, 29.92], [-3.72, 0.27, 28.52], [-5.35, 0.28, 38.23], [-6.11, 1.74, 37.11], [-5.29, 0.28, 35.57], [-6.06, 1.74, 34.2], [-5.27, 0.28, 32.77], [-6.06, 1.73, 31.35], [-5.37, 0.22, 29.92], [-6.04, 1.72, 28.55], [-2.96, 1.74, 38.23], [-3.71, 3.2, 37.11], [-2.89, 1.74, 35.57], [-3.66, 3.2, 34.2], [-2.89, 1.73, 32.81], [-3.66, 3.2, 31.34], [-2.88, 1.8, 29.89], [-3.69, 3.22, 28.4]], "largest_force_eV_per_A": 0.079}, "notes_on_the_results": {"warnings": ["AlF₃'s bare levels, and so the dipole, are those of its partly filled plane, and may be far from a real surface's. So may the line-up, where the crystals hardly bond.", "Alone, the slab of AlF₃ has rearranged, moving an atom of F by 1.6 Å. Its bare levels are that slab's, and the work is measured against it."]}, "run_times": ["structure search with the learned potential PET-MAD and D3 (128 atoms): 582 s on 16 vCPUs (AMD EPYC).", "r²SCAN+rVV10 potentials and edges of a bulk crystal in our DFT code (8 atoms): 9 s on 16 vCPUs (AMD EPYC).", "HSE06 band edges of a bulk crystal in our DFT code (8 atoms): 10 s on 16 vCPUs (Intel Xeon).", "r²SCAN+rVV10 relaxation of a slab in our DFT code, 5 runs (48 to 128 atoms): 55 to 801 s each on 16 vCPUs (Intel Xeon).", "r²SCAN+rVV10 single point of a slab in our DFT code, 5 runs (48 to 128 atoms): 55 to 200 s each on 16 vCPUs (Intel Xeon)."]}